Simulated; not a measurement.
{"material": "amorphous Sr₃₇Al₂₁Si₂₁Ta₂₁ oxide", "family": "silicate, aluminate and oxynitride glasses", "design": {"Al": 21, "Mg": 0, "Sr": 37, "La": 0, "Y": 0, "Sc": 0, "Ta": 21, "Ti": 0, "nitrogen": 0}, "nominal_atomic_percent": {"Sr": 14.07, "Al": 7.99, "Si": 7.99, "Ta": 7.99, "O": 61.98}, "method": "One small cell of this glass, which a learned potential quenched from the melt. r²SCAN in the DFT code relaxed the atoms without spin, in a cell whose volume the potential had set, and HSE06 was run on the result. A gap lies between a cell's highest filled and lowest empty levels at Γ, so tail and defect states count. The formation energy is from the elements' crystals and O₂ and N₂ molecules, with no correction. The quench is many orders of magnitude faster than any real melt's, and the glass has no hydrogen or pores, so a deposited film may be denser or lighter. This composition may crystallise or unmix when it is really melted.", "check_against_measurements": "None of these values has been checked against measurements.", "atoms_in_the_cell": {"Al": 6, "O": 49, "Si": 7, "Sr": 11, "Ta": 6}, "shows_crystalline_order": false, "formation_energy_ev_per_atom": -3.134, "r2scan_gap_ev": 3.923, "hse06_gap_ev": 5.036, "relaxation": {"converged": true, "steps": 9, "energy_change_ev": -0.183, "largest_force_left_ev_per_angstrom": 0.039}, "structure_from_the_learned_potential": {"cubic_cell_side_angstrom": 10.555, "positions_angstrom": {"Al": [[9.87, 8.95, 4.749], [2.042, 0.114, 0.499], [8.916, 8.362, 1.868], [9.065, 4.068, 8.004], [4.113, 7.983, 2.859], [0.43, 9.774, 8.807]], "O": [[7.316, 0.676, 9.551], [2.502, 1.614, 1.285], [3.323, 3.088, 4.14], [9.134, 4.782, 1.925], [9.319, 4.481, 9.715], [10.178, 0.019, 5.41], [9.591, 7.552, 5.804], [0.003, 7.68, 1.798], [9.844, 5.457, 7.281], [6.089, 1.742, 4.438], [1.892, 9.612, 1.868], [1.641, 4.029, 0.635], [4.927, 7.595, 1.288], [3.243, 10.205, 9.864], [7.667, 7.132, 1.611], [2.924, 5.917, 8.556], [4.031, 9.363, 3.878], [9.435, 10.214, 8.004], [8.889, 2.486, 5.312], [7.37, 1.077, 6.765], [0.323, 2.806, 3.32], [0.325, 8.077, 9.071], [2.628, 2.302, 9.254], [1.687, 10.32, 7.625], [6.344, 9.071, 9.583], [7.392, 4.324, 4.454], [7.435, 3.896, 7.333], [0.548, 0.268, 10.201], [8.499, 9.506, 0.6], [7.145, 3.315, 0.058], [2.664, 4.261, 6.452], [1.463, 6.537, 6.281], [5.104, 3.593, 6.183], [6.215, 0.032, 1.447], [4.067, 6.64, 6.318], [5.099, 1.441, 8.217], [6.906, 8.987, 6.853], [2.526, 7.186, 2.681], [4.231, 3.438, 0.423], [3.124, 1.649, 6.345], [7.054, 6.03, 9.588], [5.638, 7.122, 3.535], [8.689, 9.01, 3.479], [4.433, 9.731, 7.585], [10.346, 5.218, 4.596], [9.859, 2.472, 7.884], [0.938, 8.741, 4.091], [6.182, 5.152, 1.692], [8.301, 2.28, 2.485]], "Si": [[6.137, 6.729, 2.003], [1.298, 8.282, 2.568], [2.826, 5.814, 6.947], [7.033, 10.095, 0.171], [10.438, 6.138, 5.919], [3.582, 3.107, 5.719], [2.735, 2.915, 0.27]], "Sr": [[6.353, 6.312, 5.695], [4.232, 7.919, 9.497], [5.363, 3.822, 8.905], [9.295, 1.868, 0.116], [6.429, 10.006, 3.886], [5.771, 2.549, 2.023], [2.817, 8.775, 5.897], [8.554, 7.815, 8.42], [1.975, 1.013, 3.7], [0.826, 5.883, 9.858], [1.822, 4.697, 3.034]], "Ta": [[9.316, 1.067, 6.73], [6.908, 2.893, 5.634], [3.241, 0.781, 8.207], [9.184, 3.557, 3.464], [6.272, 10.369, 7.981], [7.813, 4.98, 0.417]]}}, "structure_relaxed_by_dft": {"cubic_cell_side_angstrom": 10.555, "positions_angstrom": {"Al": [[9.874, 8.992, 4.74], [2.057, 0.113, 0.499], [8.919, 8.328, 1.879], [9.025, 4.118, 7.981], [4.126, 7.997, 2.895], [0.464, 9.743, 8.814]], "O": [[7.358, 0.675, 9.566], [2.464, 1.623, 1.297], [3.361, 3.057, 4.091], [9.097, 4.703, 1.932], [9.286, 4.542, 9.699], [10.084, 0.069, 5.393], [9.649, 7.615, 5.834], [0.022, 7.683, 1.832], [9.845, 5.519, 7.307], [6.054, 1.705, 4.485], [1.981, 9.547, 1.82], [1.627, 4.045, 0.611], [4.902, 7.57, 1.308], [3.265, 10.238, 9.87], [7.667, 7.1, 1.583], [3.019, 5.898, 8.46], [4.045, 9.389, 3.895], [9.483, 10.236, 8.015], [8.853, 2.496, 5.322], [7.365, 1.092, 6.82], [0.318, 2.793, 3.326], [0.342, 8.05, 9.089], [2.61, 2.275, 9.273], [1.72, 10.269, 7.626], [6.298, 9.107, 9.614], [7.302, 4.261, 4.386], [7.413, 3.987, 7.295], [0.557, 0.244, 10.21], [8.501, 9.434, 0.573], [7.126, 3.329, 0.1], [2.646, 4.274, 6.333], [1.48, 6.555, 6.28], [5.089, 3.589, 6.186], [6.246, 0.036, 1.466], [4.076, 6.626, 6.172], [5.098, 1.431, 8.235], [6.925, 9.001, 6.903], [2.53, 7.18, 2.777], [4.223, 3.424, 0.427], [3.121, 1.663, 6.348], [6.982, 6.011, 9.601], [5.693, 7.175, 3.539], [8.673, 8.971, 3.486], [4.435, 9.708, 7.611], [10.306, 5.235, 4.63], [9.83, 2.521, 7.89], [0.954, 8.846, 4.072], [6.162, 5.15, 1.717], [8.298, 2.202, 2.512]], "Si": [[6.139, 6.723, 2.014], [1.321, 8.285, 2.58], [2.866, 5.802, 6.852], [7.065, 10.11, 0.191], [10.444, 6.173, 5.926], [3.587, 3.092, 5.682], [2.724, 2.917, 0.287]], "Sr": [[6.382, 6.261, 5.672], [4.192, 7.929, 9.537], [5.372, 3.832, 8.905], [9.364, 1.922, 0.084], [6.453, 10.013, 3.876], [5.754, 2.591, 2.09], [2.822, 8.769, 5.886], [8.574, 7.808, 8.465], [1.98, 0.999, 3.701], [0.87, 5.794, 9.671], [1.765, 4.707, 3.066]], "Ta": [[9.279, 1.084, 6.775], [6.886, 2.892, 5.615], [3.243, 0.788, 8.222], [9.166, 3.488, 3.453], [6.254, 10.349, 8.021], [7.791, 4.99, 0.415]]}}, "run_times": ["a learned potential's quench at 7 K/ps in LAMMPS, 4 melts to a run, 4 runs (400 to 402 atoms): 3,034 to 3,207 s each on 4 vCPUs (AMD EPYC).", "a learned potential's quench of 6 small cells in LAMMPS (79 atoms): 214 s on 4 vCPUs (AMD EPYC).", "r²SCAN relaxation, 6 runs (76 to 84 atoms): 31 to 69 s each on 16 vCPUs (AMD EPYC, Intel Xeon).", "r²SCAN single point, 6 runs (76 to 84 atoms): 6 to 16 s each on 16 vCPUs (AMD EPYC, Intel Xeon).", "HSE06 single point, 6 runs (76 to 84 atoms): 13 to 59 s each on 16 vCPUs (AMD EPYC, Intel Xeon)."]}